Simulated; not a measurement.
{"material": "amorphous Ge₃₂Ga₉Se₅₉", "family": "chalcogenide glasses", "design": {"Ge": 32, "As": 0, "Sb": 0, "Si": 0, "Ga": 9, "chalcogens": {"Se": 100}}, "nominal_atomic_percent": {"Ge": 32, "Ga": 9, "Se": 59.0}, "method": "One small cell of this glass, which a learned potential quenched from the melt. r²SCAN-D3 in the DFT code relaxed the atoms without spin, in a cell whose volume the potential had set, and HSE06 was run on the result. A gap lies between a cell's highest filled and lowest empty levels at Γ. The gap without tail states leaves about four orbitals per hundred atoms out of each band. The formation energy is from the elements' crystals, with no correction. The quench is many orders of magnitude faster than any real melt's, and the glass has no hydrogen or pores, so a deposited film may be denser or lighter. This composition may crystallise or unmix when it is really melted. In tests r²SCAN-D3 lowered the potential's resting cells by 20 to 75 meV/atom, so the potential's structures are approximate.", "check_against_measurements": "None of these values has been checked against measurements.", "atoms_in_the_cell": {"Ga": 6, "Ge": 26, "Se": 47}, "shows_crystalline_order": false, "formation_energy_ev_per_atom": -0.261, "r2scan_gap_ev": 1.203, "r2scan_gap_without_tail_states_ev": 1.681, "hse06_gap_ev": 1.658, "hse06_gap_without_tail_states_ev": 2.162, "relaxation": {"converged": true, "steps": 14, "energy_change_ev": -2.441, "largest_force_left_ev_per_angstrom": 0.038}, "structure_from_the_learned_potential": {"cubic_cell_side_angstrom": 13.041, "positions_angstrom": {"Ga": [[0.309, 5.072, 8.988], [2.569, 12.913, 9.759], [5.501, 11.17, 10.421], [11.336, 3.386, 6.134], [1.772, 10.302, 3.267], [4.401, 7.779, 4.993]], "Ge": [[5.842, 10.17, 3.636], [5.974, 5.655, 9.616], [8.953, 0.435, 11.625], [2.585, 12.642, 0.598], [5.697, 4.828, 3.019], [8.907, 12.813, 2.255], [11.801, 0.377, 4.581], [9.175, 0.666, 8.062], [3.64, 10.322, 7.478], [11.96, 1.245, 0.759], [12.864, 7.308, 1.824], [3.528, 0.138, 4.284], [4.22, 7.463, 9.985], [6.683, 3.539, 7.222], [12.533, 7.923, 11.358], [10.508, 5.193, 2.749], [6.529, 11.59, 0.307], [11.645, 9.241, 8.75], [11.039, 8.213, 4.508], [5.877, 2.129, 10.658], [5.873, 5.819, 0.052], [9.909, 10.567, 6.651], [8.681, 3.612, 1.796], [12.274, 4.67, 12.492], [1.727, 2.603, 6.601], [12.396, 2.093, 10.003]], "Se": [[7.075, 6.503, 2.018], [10.359, 5.343, 5.138], [4.47, 4.197, 1.051], [0.397, 7.579, 9.102], [1.838, 4.879, 7.178], [9.844, 1.458, 5.905], [5.77, 12.378, 4.469], [10.77, 0.029, 9.698], [4.976, 0.145, 9.205], [7.773, 11.101, 11.34], [11.253, 3.932, 8.546], [12.193, 10.989, 7.26], [7.398, 5.837, 7.742], [10.463, 7.628, 2.063], [0.922, 0.979, 8.157], [4.833, 7.788, 12.332], [7.36, 4.926, 11.486], [0.559, 8.19, 3.927], [7.199, 3.166, 3.749], [10.668, 2.884, 12.347], [1.162, 7.983, 13.022], [3.268, 1.224, 2.183], [7.998, 2.439, 9.158], [4.267, 11.066, 12.669], [1.796, 11.799, 5.147], [9.7, 8.4, 7.686], [1.915, 0.937, 11.819], [8.001, 11.771, 7.454], [4.274, 5.384, 4.796], [10.822, 6.353, 11.732], [2.125, 10.61, 9.436], [10.481, 1.833, 2.748], [12.948, 4.844, 1.838], [10.072, 10.532, 4.308], [11.414, 9.953, 10.988], [1.154, 4.324, 11.142], [0.171, 2.585, 4.75], [7.033, 0.806, 0.826], [6.57, 8.738, 5.342], [7.435, 10.017, 1.828], [3.851, 9.018, 2.832], [5.641, 9.257, 8.956], [0.752, 11.397, 1.404], [4.729, 3.65, 8.994], [3.866, 1.899, 5.868], [10.435, 12.285, 0.291], [2.82, 8.139, 6.745]]}}, "structure_relaxed_by_dft": {"cubic_cell_side_angstrom": 13.041, "positions_angstrom": {"Ga": [[0.421, 5.052, 9.002], [2.66, 12.886, 9.617], [5.513, 11.151, 10.294], [11.331, 3.419, 6.269], [1.792, 10.264, 3.125], [4.311, 7.711, 4.903]], "Ge": [[5.93, 10.145, 3.62], [5.73, 5.699, 9.427], [8.917, 0.465, 11.764], [2.65, 12.59, 0.412], [5.507, 4.738, 2.79], [8.793, 12.839, 2.472], [11.793, 0.399, 4.65], [9.213, 0.646, 8.203], [3.852, 10.302, 7.366], [11.998, 1.169, 0.909], [12.523, 7.834, 1.434], [3.553, 0.057, 4.221], [4.016, 7.549, 10.013], [6.375, 3.274, 7.21], [12.86, 7.891, 11.433], [10.304, 5.348, 2.987], [6.577, 11.641, 0.346], [11.636, 9.157, 8.906], [11.284, 8.355, 4.857], [6.056, 2.025, 10.645], [5.922, 5.764, 12.814], [9.858, 10.51, 6.833], [8.449, 4.022, 1.765], [12.234, 4.741, 12.578], [1.817, 2.557, 6.629], [12.429, 2.032, 10.229]], "Se": [[7.081, 6.325, 1.814], [10.453, 5.396, 5.383], [4.645, 3.967, 0.671], [0.478, 7.57, 9.098], [2.05, 4.825, 7.267], [9.837, 1.458, 6.03], [5.788, 12.319, 4.542], [10.742, 13.03, 9.874], [5.049, 0.15, 9.095], [7.761, 11.176, 11.354], [11.373, 3.905, 8.659], [12.149, 10.896, 7.419], [6.882, 5.667, 7.36], [9.928, 7.701, 2.899], [1.031, 0.883, 8.081], [4.892, 7.77, 12.335], [7.401, 5.082, 11.121], [0.619, 8.236, 3.623], [7.12, 3.343, 3.792], [10.797, 2.869, 12.39], [1.548, 7.674, 12.909], [3.244, 1.107, 2.092], [8.106, 2.532, 9.099], [4.379, 10.991, 12.612], [1.822, 11.744, 5.009], [9.575, 8.424, 8.02], [2.09, 0.974, 11.693], [7.975, 11.779, 7.62], [3.787, 5.492, 4.162], [10.927, 6.491, 11.733], [2.294, 10.584, 9.371], [10.582, 1.836, 2.903], [12.675, 5.236, 1.88], [9.975, 10.608, 4.519], [11.727, 9.946, 11.134], [1.159, 4.413, 11.242], [0.161, 2.659, 4.901], [6.857, 0.781, 1.064], [6.583, 8.509, 5.152], [7.516, 10.061, 1.814], [3.949, 9.124, 2.751], [5.671, 9.157, 8.992], [0.894, 11.222, 1.106], [4.617, 3.463, 9.187], [3.88, 1.994, 5.584], [10.343, 12.309, 0.431], [2.807, 8.187, 6.639]]}}, "run_times": ["a learned potential's quench at 0.5 K/ps in LAMMPS, 4 melts to a run, 4 runs (400 atoms): 9,061 to 9,252 s each on 4 vCPUs (AMD EPYC).", "a learned potential's quench of 6 small cells in LAMMPS (82 atoms): 373 s on 4 vCPUs (AMD EPYC).", "r²SCAN-D3 relaxation, 6 runs (77 to 82 atoms): 92 to 329 s each on 16 vCPUs (AMD EPYC, Intel Xeon).", "r²SCAN-D3 single point, 6 runs (77 to 82 atoms): 9 to 16 s each on 16 vCPUs (AMD EPYC).", "HSE06 single point, 6 runs (77 to 82 atoms): 28 to 50 s each on 16 vCPUs (AMD EPYC, Intel Xeon)."]}